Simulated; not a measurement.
{"material": "R-3m PtCoO₂(0001) on Fd-3m Lu₂Sn₂O₇(110)", "family": "metals on semiconductors and insulators", "design": {"substrate": "Lu2Sn2O7", "film": "PtCoO2", "fit": 1}, "method": "One abrupt interface between two stoichiometric slabs in vacuum, at 0 K, with the film strained to the substrate. Indices are on the axes of each space group's standard setting. Each crystal was relaxed beforehand in r²SCAN+rVV10 in VASP. The learned potential PET-MAD ranked its faces and endings, and with D3 chose the arrangement, and but for magnetic metals and some other magnets set the film's thinning and inner displacements and each slab's far face, which DFT holds as they are. r²SCAN+rVV10 in our DFT code (PAW, 480 eV, dipole correction) relaxed up to 6 Å on each side of the interface, and the same atoms of each slab alone, for up to three pairs of endings. The values are those of the pair with the highest work of separation less the cost of its two cuts, which is the potential's less what the bare slabs gain in DFT. Band edges are those of the unstrained bulk crystals in HSE06, plus any spin–orbit shift from r²SCAN in VASP, lined up by the atoms' potentials in each slab's middle, and followed to the interface along any field there.", "check_against_measurements": {"summary": "The barriers were compared with published measurements on 249 pairs, whatever face was measured and with a pair's two barriers related by its measured gap, and were 0.45 eV off for electrons and 0.53 for holes (root mean square), with the largest misses on wide gaps. Their differences between two substrates under one metal beat predicting none, though for electrons only narrowly without the gaps of over 5 eV, but those between two metals on one substrate didn't: they were 0.44 eV off against 0.38, though 70% of those measured at 0.2 eV or more had the right sign. The works were compared with those of 62 pairs, mostly from liquid drops on ceramics or glass and then raised by 28% (the median by which the solid metals' calculated surface energies exceed their liquids' measured surface tensions), and were 0.76 J/m² too high on average, most of all on nitrides, SiC and diamond, and their differences were worse than predicting none (1.04 against 0.54 J/m²). The dipole is unchecked. Where two metals' barriers were calculated to differ by 0.65 eV or more, the measured difference was typically a third of that, so a ranking of metals is the calculation's, and may not hold in real contacts. The 25 electron barriers that were calculated at 0.6 eV or less, with 1.5 eV or more for holes, were 0.5 eV too low on average. About a fifth of the library was added after this comparison: most of its magnets, ordered alloys and semimetals, every crystal of over 24 atoms, and those with Pr, Nd or a noble gas. Eleven electron barriers with those metals, seven of them Cr's, were then 0.77 eV off, or 0.43 without Cr on BN, which was 2.2 eV too low. Three more were stopped unfinished.", "properties": {"electron barrier": {"bar": "missed, with an error in a change of substrate of 0.63 eV, against a bar of 0.40 and 1.31 for predicting no change", "least_change_taken_as_resolved": "0.65 eV"}, "hole barrier": {"bar": "missed, with an error in a change of substrate of 0.80 eV, against a bar of 0.40 and 1.71 for predicting no change", "least_change_taken_as_resolved": "0.8 eV"}}, "failed": {"a barrier's change between two metals on one substrate": "an error of 0.44 eV, against a bar of 0.40 and 0.38 for predicting no change", "work of separation": "an error in a change of 1.04 J/m², against a bar of 0.45 and 0.54 for predicting no change"}}, "known_limit": "Against measurements of liquid metals on crystals with a gap, this method's works of separation did worse than predicting no change. They are those of ideal, clean faces, and can be many times the measured ones, above all on diamond, SiC and nitrides. Where our DFT code holds a lanthanide's 4f shell in the core, it uses pslibrary's PAW files with an added f projector. That projector was set by agreement with VASP, so a repeat in VASP isn't wholly independent.", "warnings": ["The 4f electrons of Lu are held in the core, as for a trivalent atom, by pslibrary's PAW files with an added f projector that was set by agreement with VASP.", "Nothing tests how far the two crystals would react in time, or whether this interface could be grown. Other faces, endings or oxygen contents can give very different values."], "caution": "Some of these results are doubtful; see the notes after them.", "substrate": {"formula": "Lu2Sn2O7", "space_group": "Fd-3m", "lattice_lengths_A": [10.24, 10.24, 10.24], "face": "(110)", "cells_in_the_ending": 1, "outer_planes_before_relaxing": "LuSnO₂, O₂ at 0.5 Å, Lu₂Sn₂O₆ at 2.0 Å (the cut goes through a plane of Lu₂Sn₂O₄, and leaves it partly filled, with LuSnO₂)", "on_the_relaxed_bare_face": "each element's outermost atom lies at a depth of 0.0 Å for O, 0.1 Å for Sn and 0.3 Å for Lu", "hse06_gap_eV": 4.45, "r2scan_rvv10_gap_without_spin_orbit_coupling_eV": 3.46, "spin_orbit_coupling_included": true, "bare_ionisation_energy_eV": 7.24, "bare_electron_affinity_eV": 2.78}, "film": {"formula": "PtCoO2", "space_group": "R-3m", "lattice_lengths_A": [2.815, 2.815, 17.819], "face": "(0001)", "cells_in_the_ending": 1, "outer_planes_before_relaxing": "Pt, O at 2.0 Å, Co at 3.0 Å", "on_the_relaxed_bare_face": "each element's outermost atom lies at a depth of 0.0 Å for Pt, 2.0 Å for O and 3.0 Å for Co", "note": "The lattice lengths are the unstrained crystal's, and the bare levels the strained film's.", "bare_work_function_eV": 5.3}, "fit": "11 cells of PtCoO₂(0001) on 1 of Lu₂Sn₂O₇(110), with [41-50] along [1-10], in 74.1 Å² and 198 atoms; the film is strained by +2.3% and −4.0% in the plane and +0.6% along its normal", "values": {"electron_barrier_eV": 1.51, "hole_barrier_eV": 2.94, "work_of_separation_J_per_m2": 1.93, "shortest_distance_across_A": 2.01, "interface_dipole_eV": 1.01}, "standard_errors": {}, "definitions": {"electron_barrier_eV": "The substrate's conduction edge less the Fermi level.", "hole_barrier_eV": "The Fermi level less the substrate's valence edge.", "work_of_separation_J_per_m2": "The energy to part the interface into two relaxed slabs, with the film still strained.", "shortest_distance_across_A": "The shortest distance between an atom of the substrate and one of the film.", "interface_dipole_eV": "How far joining raises the film's levels against the substrate's, from where a common vacuum level puts them."}, "search": ["the learned potential PET-MAD, with D3's dispersion, relaxed 32 placings of 2 pairs of endings, and has a work of separation of 1.79 J/m² for this one", "Lu₂Sn₂O₇ ends, before relaxing and in one cell of its face, in LuSnO₂, O₂ at 0.5 Å, Lu₂Sn₂O₆ at 2.0 Å (the cut goes through a plane of Lu₂Sn₂O₄, and leaves it partly filled, with LuSnO₂)", "PtCoO₂ ends, before relaxing and in one cell of its face, in Pt, O at 2.0 Å, Co at 3.0 Å"], "other_endings": ["in the same DFT with PtCoO₂ ending in O, Co at 1.0 Å, O at 1.9 Å, which ranks 1.15 J/m² behind: electron barrier 2.99 eV, hole barrier 1.46 eV, dipole +2.14 eV and work of separation 0.88 J/m², with a bare work function of 7.91 eV for PtCoO₂ and O–O nearest across (its joined cell's furthest atom, of O, moved 0.91 Å)"], "bonding": "shortest distance across 2.01 Å (Pt–O, the film's atom first); contacts within 1.17 times their covalent radii and 0.7 Å of both atoms' shortest: Pt–O 5.4 per nm² at 2.01–2.17 Å, Pt–Sn 1.3 per nm² at 2.38 Å, Pt–Lu 1.3 per nm² at 2.60 Å", "structure": {"cell_A": [[7.241, 0.0, 0.0], [0.0, 10.24, 0.0], [0.0, 0.0, 44.8]], "symbols": "O O Lu Sn O O Lu Lu Sn Sn O O O O O O O O O O Lu Lu Sn Sn O O O O Lu Lu Sn Sn O O O O O O O O O O Lu Lu Sn Sn O O O O Lu Lu Sn Sn O O O O O O O O O O Lu Lu Sn Sn O O O O Lu Lu Sn Sn O O O O O O O O O O Lu Lu Sn Sn O O O O Lu Lu Sn Sn O O O O O O O O Lu Sn O O O Co O Pt O Co O Pt O Co O Pt O Co O Pt O Co O Pt O Co O Pt O Co O Pt O Co O Pt O Co O Pt O Co O Pt O Co O Pt O Co O Pt O Co O Pt O Co O Pt O Co O Pt O Co O Pt O Co O Pt O Co O Pt O Co O Pt O Co O Pt O Co O Pt O Co O Pt", "substrate_atoms": 110, "positions_from_the_learned_potential_A": [[5.52, 7.59, 7.25], [1.72, 7.59, 7.24], [3.62, 8.93, 7.55], [7.24, 8.69, 7.44], [1.47, 10.15, 7.58], [5.76, 10.15, 7.58], [1.82, 6.45, 9.25], [5.42, 6.45, 9.25], [1.73, 1.21, 9.11], [5.51, 1.21, 9.11], [3.62, 7.94, 9.34], [7.24, 5.31, 9.3], [7.24, 2.2, 9.03], [3.62, 0.84, 8.59], [7.24, 8.06, 9.31], [3.62, 5.1, 9.09], [1.66, 0.01, 10.74], [2.06, 2.61, 10.56], [5.17, 2.61, 10.55], [5.58, 0.01, 10.73], [7.24, 3.9, 10.86], [3.62, 8.85, 11.25], [0.0, 9.01, 11.05], [3.62, 3.92, 10.78], [5.68, 7.73, 11.36], [5.18, 5.11, 11.29], [2.05, 5.11, 11.29], [1.56, 7.73, 11.36], [5.41, 1.36, 12.81], [1.83, 1.36, 12.8], [5.45, 6.37, 12.85], [1.79, 6.37, 12.85], [7.24, 2.58, 12.78], [3.62, 0.04, 12.89], [3.62, 7.31, 12.88], [7.24, 5.46, 12.86], [3.62, 2.96, 12.74], [0.0, 9.95, 12.83], [5.19, 5.12, 14.41], [5.67, 7.68, 14.41], [1.57, 7.68, 14.41], [2.05, 5.12, 14.41], [3.62, 8.96, 14.65], [0.0, 3.84, 14.65], [3.62, 3.84, 14.65], [0.0, 8.96, 14.65], [2.05, 2.56, 14.89], [1.57, 0.0, 14.89], [5.67, 10.24, 14.89], [5.19, 2.56, 14.89], [1.81, 6.4, 16.46], [5.43, 6.4, 16.46], [1.81, 1.28, 16.46], [5.43, 1.28, 16.46], [3.62, 7.68, 16.46], [0.0, 5.12, 16.46], [0.0, 2.22, 16.46], [3.62, 0.34, 16.46], [0.0, 8.02, 16.46], [3.62, 4.78, 16.46], [1.57, 0.0, 18.03], [2.05, 2.56, 18.03], [5.19, 2.56, 18.03], [5.67, 0.0, 18.03], [0.0, 3.84, 18.27], [3.62, 8.96, 18.27], [0.0, 8.96, 18.27], [3.62, 3.84, 18.27], [5.67, 7.68, 18.51], [5.19, 5.12, 18.51], [2.05, 5.12, 18.51], [1.57, 7.68, 18.51], [5.42, 1.35, 20.07], [1.82, 1.34, 20.07], [5.45, 6.37, 20.06], [1.8, 6.38, 20.06], [7.24, 2.57, 20.12], [3.62, 0.04, 20.04], [3.63, 7.31, 20.05], [0.0, 5.44, 20.08], [3.61, 2.93, 20.17], [7.23, 9.94, 20.13], [5.17, 5.08, 21.6], [5.72, 7.69, 21.59], [1.54, 7.71, 21.56], [2.08, 5.09, 21.6], [3.62, 8.84, 21.67], [7.24, 3.89, 22.0], [3.62, 3.85, 22.08], [0.01, 8.99, 21.92], [2.02, 2.6, 22.35], [1.64, 10.22, 22.28], [5.59, 10.18, 22.33], [5.18, 2.55, 22.32], [1.88, 6.33, 23.62], [5.38, 6.35, 23.59], [1.7, 1.27, 23.85], [5.48, 1.25, 23.86], [3.62, 7.8, 23.47], [7.24, 5.27, 23.59], [7.2, 2.25, 23.96], [3.59, 0.82, 24.31], [0.07, 8.03, 23.71], [3.65, 4.95, 23.81], [1.32, 0.09, 25.46], [5.71, 10.14, 25.45], [3.67, 8.89, 25.28], [7.22, 8.63, 25.54], [5.31, 7.41, 25.61], [2.16, 7.17, 25.64], [0.72, 2.47, 37.56], [1.79, 3.71, 36.67], [2.86, 4.94, 35.66], [2.86, 4.95, 33.69], [2.86, 4.95, 31.67], [0.63, 2.47, 30.68], [1.7, 3.7, 29.74], [1.69, 3.65, 27.6], [2.69, 0.61, 37.56], [3.77, 1.85, 36.67], [4.83, 3.08, 35.66], [4.83, 3.08, 33.69], [4.83, 3.09, 31.68], [2.61, 0.6, 30.72], [3.68, 1.83, 29.76], [3.69, 1.89, 27.64], [5.32, 1.54, 37.56], [6.4, 2.78, 36.67], [0.23, 4.01, 35.66], [0.22, 4.01, 33.69], [0.23, 4.02, 31.68], [5.25, 1.53, 30.69], [6.31, 2.76, 29.75], [6.34, 2.81, 27.6], [2.03, 8.06, 37.56], [3.11, 9.3, 36.67], [4.18, 0.29, 35.66], [4.17, 0.29, 33.69], [4.18, 0.3, 31.68], [1.97, 8.03, 30.77], [3.02, 9.26, 29.87], [3.1, 9.37, 27.8], [4.67, 8.99, 37.56], [5.74, 10.23, 36.67], [6.81, 1.22, 35.66], [6.81, 1.22, 33.69], [6.81, 1.24, 31.67], [4.6, 8.97, 30.72], [5.66, 10.23, 29.69], [5.68, 0.07, 27.63], [0.06, 9.92, 37.56], [1.14, 0.92, 36.67], [2.2, 2.15, 35.66], [2.2, 2.15, 33.69], [2.19, 2.17, 31.68], [7.22, 9.92, 30.72], [1.05, 0.91, 29.68], [1.1, 0.82, 27.59], [1.37, 5.27, 37.56], [2.45, 6.5, 36.67], [3.52, 7.74, 35.66], [3.52, 7.74, 33.69], [3.55, 7.73, 31.69], [1.29, 5.25, 30.69], [2.36, 6.48, 29.69], [2.32, 6.64, 27.6], [4.01, 6.2, 37.56], [5.08, 7.44, 36.67], [6.15, 8.67, 35.66], [6.15, 8.67, 33.69], [6.16, 8.69, 31.69], [3.92, 6.18, 30.69], [4.99, 7.4, 29.7], [5.04, 7.36, 27.66], [6.64, 7.13, 37.56], [0.48, 8.37, 36.67], [1.54, 9.6, 35.66], [1.54, 9.6, 33.69], [1.54, 9.61, 31.7], [6.55, 7.1, 30.74], [0.41, 8.33, 29.88], [0.33, 8.36, 27.89], [3.35, 3.4, 37.56], [4.43, 4.64, 36.67], [5.49, 5.87, 35.66], [5.49, 5.88, 33.69], [5.48, 5.87, 31.68], [3.26, 3.39, 30.7], [4.33, 4.62, 29.74], [4.27, 4.59, 27.64], [5.98, 4.34, 37.56], [7.06, 5.57, 36.67], [0.89, 6.8, 35.66], [0.88, 6.81, 33.69], [0.88, 6.79, 31.7], [5.89, 4.31, 30.7], [6.96, 5.55, 29.76], [6.98, 5.47, 27.69]], "relaxed_positions_A": [[5.52, 7.59, 7.25], [1.72, 7.59, 7.24], [3.62, 8.93, 7.55], [7.24, 8.69, 7.44], [1.47, 10.15, 7.58], [5.76, 10.15, 7.58], [1.82, 6.45, 9.25], [5.42, 6.45, 9.25], [1.73, 1.21, 9.11], [5.51, 1.21, 9.11], [3.62, 7.94, 9.34], [7.24, 5.31, 9.3], [7.24, 2.2, 9.03], [3.62, 0.84, 8.59], [7.24, 8.06, 9.31], [3.62, 5.1, 9.09], [1.66, 0.01, 10.74], [2.06, 2.61, 10.56], [5.17, 2.61, 10.55], [5.58, 0.01, 10.73], [7.24, 3.9, 10.86], [3.62, 8.85, 11.25], [0.0, 9.01, 11.05], [3.62, 3.92, 10.78], [5.68, 7.73, 11.36], [5.18, 5.11, 11.29], [2.05, 5.11, 11.29], [1.56, 7.73, 11.36], [5.41, 1.36, 12.81], [1.83, 1.36, 12.8], [5.45, 6.37, 12.85], [1.79, 6.37, 12.85], [7.24, 2.58, 12.78], [3.62, 0.04, 12.89], [3.62, 7.31, 12.88], [7.24, 5.46, 12.86], [3.62, 2.96, 12.74], [0.0, 9.95, 12.83], [5.19, 5.12, 14.41], [5.67, 7.68, 14.41], [1.57, 7.68, 14.41], [2.05, 5.12, 14.41], [3.62, 8.96, 14.65], [0.0, 3.84, 14.65], [3.62, 3.84, 14.65], [0.0, 8.96, 14.65], [2.05, 2.56, 14.89], [1.57, 0.0, 14.89], [5.67, 10.24, 14.89], [5.19, 2.56, 14.89], [1.81, 6.4, 16.46], [5.43, 6.4, 16.46], [1.81, 1.28, 16.46], [5.43, 1.28, 16.46], [3.62, 7.68, 16.46], [0.0, 5.12, 16.46], [0.0, 2.22, 16.46], [3.62, 0.34, 16.46], [0.0, 8.02, 16.46], [3.62, 4.78, 16.46], [1.57, 0.0, 18.03], [2.05, 2.56, 18.03], [5.19, 2.56, 18.03], [5.67, 0.0, 18.03], [0.0, 3.84, 18.27], [3.62, 8.96, 18.27], [0.0, 8.96, 18.27], [3.62, 3.84, 18.27], [5.67, 7.68, 18.51], [5.19, 5.12, 18.51], [2.05, 5.12, 18.51], [1.57, 7.68, 18.51], [5.41, 1.35, 20.06], [1.81, 1.33, 20.06], [5.46, 6.38, 20.06], [1.8, 6.38, 20.06], [7.24, 2.56, 20.08], [3.62, 0.05, 20.01], [3.64, 7.33, 20.04], [0.01, 5.44, 20.03], [3.6, 2.9, 20.14], [7.21, 9.96, 20.1], [5.2, 5.05, 21.57], [5.73, 7.67, 21.59], [1.56, 7.74, 21.52], [2.08, 5.09, 21.59], [3.62, 8.87, 21.68], [7.23, 3.86, 21.99], [3.62, 3.85, 22.03], [0.01, 8.99, 21.88], [2.01, 2.61, 22.3], [1.62, 10.25, 22.19], [5.61, 10.16, 22.3], [5.15, 2.52, 22.24], [1.9, 6.31, 23.59], [5.38, 6.3, 23.54], [1.7, 1.27, 23.77], [5.43, 1.25, 23.83], [3.63, 7.72, 23.38], [7.25, 5.28, 23.51], [7.17, 2.21, 23.79], [3.56, 0.55, 24.04], [0.16, 8.03, 23.66], [3.67, 4.94, 23.76], [1.24, 0.21, 25.43], [5.64, 10.11, 25.4], [3.7, 8.77, 25.2], [7.2, 8.7, 25.46], [5.35, 7.39, 25.52], [2.27, 7.08, 25.56], [0.72, 2.48, 37.45], [1.79, 3.71, 36.57], [2.86, 4.95, 35.55], [2.86, 4.95, 33.58], [2.86, 4.95, 31.57], [0.63, 2.46, 30.57], [1.69, 3.69, 29.59], [1.7, 3.64, 27.56], [2.69, 0.62, 37.45], [3.77, 1.85, 36.57], [4.84, 3.08, 35.55], [4.83, 3.09, 33.58], [4.83, 3.09, 31.56], [2.61, 0.6, 30.61], [3.67, 1.81, 29.61], [3.73, 1.93, 27.51], [5.32, 1.55, 37.45], [6.4, 2.78, 36.57], [0.23, 4.01, 35.55], [0.23, 4.02, 33.58], [0.22, 4.02, 31.57], [5.24, 1.53, 30.58], [6.32, 2.76, 29.6], [6.33, 2.79, 27.53], [2.03, 8.06, 37.45], [3.11, 9.3, 36.57], [4.18, 0.29, 35.55], [4.17, 0.29, 33.58], [4.18, 0.3, 31.58], [1.97, 8.03, 30.67], [3.02, 9.26, 29.76], [3.03, 9.32, 27.64], [4.67, 8.99, 37.45], [5.74, 10.23, 36.57], [6.81, 1.22, 35.55], [6.81, 1.22, 33.58], [6.81, 1.24, 31.56], [4.59, 8.97, 30.61], [5.64, 10.22, 29.57], [5.61, 0.02, 27.55], [0.06, 9.92, 37.45], [1.14, 0.92, 36.57], [2.2, 2.15, 35.55], [2.2, 2.16, 33.58], [2.2, 2.18, 31.57], [7.22, 9.92, 30.61], [1.05, 0.91, 29.55], [1.09, 0.81, 27.51], [1.37, 5.27, 37.45], [2.45, 6.51, 36.57], [3.52, 7.74, 35.55], [3.52, 7.74, 33.58], [3.56, 7.72, 31.59], [1.3, 5.25, 30.58], [2.37, 6.49, 29.59], [2.36, 6.65, 27.52], [4.01, 6.2, 37.45], [5.09, 7.44, 36.57], [6.15, 8.67, 35.55], [6.15, 8.67, 33.58], [6.16, 8.68, 31.59], [3.93, 6.18, 30.58], [5.0, 7.41, 29.6], [5.09, 7.39, 27.58], [6.64, 7.13, 37.45], [0.48, 8.37, 36.57], [1.54, 9.6, 35.55], [1.54, 9.6, 33.58], [1.53, 9.62, 31.6], [6.56, 7.11, 30.63], [0.42, 8.33, 29.77], [0.38, 8.38, 27.78], [3.35, 3.41, 37.45], [4.43, 4.65, 36.57], [5.49, 5.88, 35.55], [5.49, 5.88, 33.58], [5.48, 5.86, 31.57], [3.26, 3.39, 30.58], [4.32, 4.63, 29.59], [4.25, 4.6, 27.57], [5.98, 4.34, 37.45], [7.06, 5.58, 36.57], [0.89, 6.81, 35.55], [0.88, 6.81, 33.58], [0.88, 6.78, 31.6], [5.9, 4.32, 30.58], [6.97, 5.55, 29.62], [6.98, 5.46, 27.61]], "largest_force_eV_per_A": 0.029}, "notes_on_the_results": {"warnings": ["Lu₂Sn₂O₇'s bare levels, and so the dipole, are those of its partly filled plane, and may be far from a real surface's. So may the line-up, where the crystals hardly bond.", "The crystals have begun to react or mix, and the values include that. These atoms have lost at least half of their shortest bonds to their own crystal, and are bonded to the other: 1 O of Lu₂Sn₂O₇ (from Sn to Pt)."]}, "run_times": ["structure search with the learned potential PET-MAD and D3 (198 atoms): 636 s on 16 vCPUs (AMD EPYC).", "r²SCAN+rVV10 potentials and edges of a bulk crystal in our DFT code (22 atoms): 13 s on 16 vCPUs (Intel Xeon).", "HSE06 band edges of a bulk crystal in our DFT code (22 atoms): 126 s on 60 vCPUs (AMD EPYC).", "r²SCAN+rVV10 relaxation of a slab in our DFT code, 7 runs (110 to 198 atoms): 345 to 7,014 s each on 16 vCPUs (Intel Xeon).", "r²SCAN+rVV10 single point of a slab in our DFT code, 2 runs (198 atoms): 2,113 to 2,606 s each on 60 vCPUs (Intel Xeon).", "r²SCAN+rVV10 single point of a slab in our DFT code (110 atoms): 609 s on 16 vCPUs (Intel Xeon).", "r²SCAN+rVV10 relaxation of a slab in our DFT code, 2 runs (88 atoms): 111 to 150 s each on 16 vCPUs (Intel Xeon).", "r²SCAN+rVV10 single point of a slab in our DFT code, 2 runs (88 atoms): 215 to 262 s each on 16 vCPUs (Intel Xeon)."]}